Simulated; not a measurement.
{"material": "amorphous Si₇₂Y₂₈ oxide", "family": "silicate, aluminate and oxynitride glasses", "design": {"Al": 0, "Mg": 0, "Sr": 0, "La": 0, "Y": 28, "Sc": 0, "Ta": 0, "Ti": 0, "nitrogen": 0}, "nominal_atomic_percent": {"Si": 25.18, "Y": 9.79, "O": 65.03}, "method": "One small cell of this glass, which a learned potential quenched from the melt. r²SCAN in the DFT code relaxed the atoms without spin, in a cell whose volume the potential had set, and HSE06 was run on the result. A gap lies between a cell's highest filled and lowest empty levels at Γ, so tail and defect states count. The formation energy is from the elements' crystals and O₂ and N₂ molecules, with no correction. The quench is many orders of magnitude faster than any real melt's, and the glass has no hydrogen or pores, so a deposited film may be denser or lighter. This composition may crystallise or unmix when it is really melted.", "check_against_measurements": "None of these values has been checked against measurements.", "atoms_in_the_cell": {"O": 52, "Si": 20, "Y": 8}, "shows_crystalline_order": false, "formation_energy_ev_per_atom": -3.153, "r2scan_gap_ev": 4.719, "hse06_gap_ev": 5.785, "relaxation": {"converged": true, "steps": 5, "energy_change_ev": -0.123, "largest_force_left_ev_per_angstrom": 0.04}, "structure_from_the_learned_potential": {"cubic_cell_side_angstrom": 10.485, "positions_angstrom": {"O": [[2.071, 2.511, 1.503], [9.333, 2.249, 5.657], [6.048, 9.419, 3.265], [0.996, 2.671, 7.065], [0.727, 8.972, 4.587], [7.641, 8.414, 9.297], [5.753, 2.8, 9.476], [9.21, 1.775, 8.318], [1.235, 3.678, 9.692], [3.423, 3.254, 8.149], [2.056, 5.551, 7.911], [5.808, 7.078, 6.797], [8.169, 4.334, 2.044], [0.815, 10.115, 2.142], [9.104, 10.134, 6.288], [9.558, 0.459, 3.782], [8.872, 7.42, 4.485], [8.636, 4.363, 9.912], [6.385, 0.287, 9.763], [2.211, 5.084, 3.74], [7.651, 2.094, 0.671], [4.291, 8.207, 4.723], [4.038, 5.77, 5.419], [10.161, 6.228, 8.638], [4.994, 8.547, 0.911], [7.713, 9.252, 1.353], [3.585, 7.995, 7.208], [4.603, 4.784, 2.832], [3.186, 9.191, 9.487], [10.02, 2.72, 0.982], [0.823, 4.939, 1.512], [7.704, 5.969, 8.078], [9.27, 7.237, 0.753], [3.445, 4.95, 10.163], [1.729, 0.999, 4.292], [2.51, 10.418, 7.232], [0.537, 6.761, 6.046], [9.574, 9.792, 10.206], [5.255, 2.006, 6.91], [3.706, 3.163, 4.687], [5.088, 1.576, 1.299], [5.605, 4.552, 7.564], [7.153, 1.011, 5.116], [6.559, 6.993, 2.116], [5.481, 6.6, 9.369], [4.681, 0.344, 5.08], [0.416, 6.767, 3.291], [2.633, 6.963, 1.786], [9.341, 4.174, 7.328], [1.197, 8.153, 8.136], [6.247, 10.056, 7.199], [3.559, 10.059, 2.881]], "Si": [[6.121, 1.637, 0.094], [6.296, 8.574, 1.906], [6.125, 6.014, 8.017], [8.983, 5.151, 8.531], [1.6, 5.94, 2.537], [4.394, 7.231, 6.004], [0.703, 10.376, 3.768], [1.03, 3.474, 0.797], [9.895, 2.659, 7.156], [8.611, 8.501, 0.081], [5.06, 3.145, 8.078], [4.615, 9.592, 3.993], [2.534, 9.032, 7.98], [2.523, 4.401, 8.986], [0.868, 6.641, 7.643], [10.44, 7.53, 4.727], [8.785, 0.803, 5.247], [8.545, 3.496, 0.762], [5.916, 0.708, 6.129], [3.74, 4.719, 4.194]], "Y": [[8.34, 10.333, 8.276], [2.66, 9.086, 1.147], [5.431, 8.864, 9.024], [3.585, 1.912, 2.801], [9.354, 0.554, 1.461], [2.65, 1.785, 6.217], [8.627, 6.339, 2.589], [4.671, 6.05, 1.015]]}}, "structure_relaxed_by_dft": {"cubic_cell_side_angstrom": 10.485, "positions_angstrom": {"O": [[2.085, 2.544, 1.506], [9.384, 2.215, 5.608], [6.043, 9.441, 3.276], [0.964, 2.652, 7.102], [0.76, 8.992, 4.596], [7.626, 8.399, 9.331], [5.704, 2.811, 9.518], [9.139, 1.745, 8.25], [1.233, 3.701, 9.694], [3.413, 3.252, 8.142], [2.073, 5.554, 7.916], [5.812, 7.058, 6.781], [8.136, 4.35, 1.984], [0.836, 10.118, 2.135], [9.116, 10.102, 6.248], [9.554, 0.427, 3.753], [8.898, 7.46, 4.508], [8.632, 4.339, 9.853], [6.38, 0.288, 9.774], [2.201, 5.08, 3.731], [7.666, 2.095, 0.645], [4.309, 8.214, 4.751], [4.002, 5.77, 5.438], [10.164, 6.199, 8.605], [5.003, 8.565, 0.916], [7.706, 9.281, 1.364], [3.577, 7.97, 7.227], [4.596, 4.792, 2.851], [3.179, 9.174, 9.492], [10.026, 2.739, 0.968], [0.827, 4.956, 1.508], [7.711, 5.994, 8.067], [9.263, 7.249, 0.805], [3.455, 4.93, 10.175], [1.719, 1.024, 4.298], [2.513, 10.403, 7.246], [0.574, 6.758, 6.024], [9.576, 9.776, 10.227], [5.27, 1.997, 6.941], [3.675, 3.178, 4.699], [5.121, 1.592, 1.343], [5.616, 4.544, 7.579], [7.16, 1.03, 5.135], [6.566, 7.023, 2.148], [5.486, 6.609, 9.358], [4.682, 0.367, 5.074], [0.424, 6.802, 3.273], [2.657, 6.943, 1.779], [9.305, 4.16, 7.262], [1.176, 8.152, 8.128], [6.249, 10.048, 7.187], [3.537, 10.04, 2.903]], "Si": [[6.118, 1.636, 0.106], [6.303, 8.595, 1.924], [6.135, 6.014, 8.007], [8.973, 5.128, 8.478], [1.594, 5.952, 2.539], [4.385, 7.221, 6.023], [0.716, 10.382, 3.763], [1.036, 3.495, 0.803], [9.861, 2.643, 7.123], [8.604, 8.496, 0.111], [5.051, 3.143, 8.091], [4.614, 9.6, 4.012], [2.533, 9.018, 7.984], [2.53, 4.406, 8.991], [0.879, 6.63, 7.623], [10.462, 7.555, 4.725], [8.788, 0.777, 5.224], [8.546, 3.503, 0.726], [5.919, 0.713, 6.132], [3.722, 4.725, 4.203]], "Y": [[8.372, 10.278, 8.229], [2.674, 9.052, 1.158], [5.444, 8.872, 9.043], [3.579, 1.928, 2.825], [9.356, 0.57, 1.439], [2.608, 1.8, 6.245], [8.611, 6.338, 2.635], [4.713, 6.014, 1.017]]}}, "run_times": ["a learned potential's quench at 7 K/ps in LAMMPS, 4 melts to a run, 4 runs (398 to 403 atoms): 2,765 to 2,810 s each on 4 vCPUs (AMD EPYC).", "a learned potential's quench of 6 small cells in LAMMPS (80 atoms): 167 s on 4 vCPUs (AMD EPYC).", "r²SCAN relaxation, 6 runs (80 atoms): 29 to 70 s each on 16 vCPUs (Intel Xeon).", "r²SCAN single point, 6 runs (80 atoms): 7 to 16 s each on 16 vCPUs (Intel Xeon).", "HSE06 single point, 6 runs (80 atoms): 14 to 29 s each on 16 vCPUs (Intel Xeon)."]}